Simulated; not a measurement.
{"formula": "Cu3MgCr8Se16", "space_group": "R3m", "property": "orbital make-up of the electronic states", "method": {"name": "r²SCAN, with Löwdin's projections of the states", "program": "our DFT code", "known_error": "In our tests on 61 crystals, our DFT code and VASP agreed within 0.05 eV on a centre and 1 point on a share nine times in ten, but another choice of orbitals often changes a share by 10 to 60% of itself, and typically moves a centre by 0.1 eV, or by 0.3 for an early metal's d and 0.7 for a metal's p."}, "notes": ["Our DFT code projects the states on free atoms' orbitals, made orthogonal by Löwdin's method, and our own script averages over energy, so counts and shares are approximate.", "A shell's centre is the mean energy of the middle 80% of its filled states, over all its element's atoms, and its marks are the means around their 10% and 90% points. Its count includes its share of the bonds, so a formally empty shell has one too.", "Energies are from the Fermi level, and states are counted down to −12 eV, or −17 for Cr 3d and Se 4p. A shell may have gaps between its marks, so its centre is a mean and needn't be a level. Weight in a distant band can pull a mark far out, and the centre too.", "Densities of states are of both spins, and are converged to about 5%, except beside narrow peaks and in dips. Those at the Fermi level are averaged over about 0.1 eV, so beside a steep edge they take in its tail.", "The rest of the states lies in shells that aren't named, such as most elements' outer s, or in no orbital, as between the atoms. Most metals' empty p shells aren't projected on, so their neighbours' counts and shares take in part of that weight.", "These states are calculated without spin–orbit coupling, which would split Se 4p.", "The remaining notes are on the crystal's structure and ground state.", "Without a U, r²SCAN can turn an insulating sulfide or selenide with moments into a metal, as r²SCAN did GaV₄S₈ in our tests, though most such metals had no gap in HSE06 either.", "r²SCAN can give a metal moments that are too large, or that the real one lacks, and can choose the wrong order."], "values": {"filled_shells": {"Cu 3d": {"electrons_per_atom": 9.7, "centre_eV": -2.14, "lower_mark_eV": -3.6, "upper_mark_eV": -0.9}, "Cr 3d": {"electrons_per_atom": 4.7, "centre_eV": -2.11, "lower_mark_eV": -4.7, "upper_mark_eV": -0.9}, "Se 4p": {"electrons_per_atom": 4.7, "centre_eV": -2.97, "lower_mark_eV": -4.9, "upper_mark_eV": -0.9}}, "states_at_the_fermi_level_per_eV_per_atom": 0.36, "mean_states_per_eV_per_atom_in_ranges_from_the_fermi_level": {"−1.5 to 0 eV": 0.92, "−0.3 to 0 eV": 0.32, "0 to 0.3 eV": 0.27, "0 to 1.5 eV": 0.12}, "shares_at_the_fermi_level_percent": {"Se 4p": 65, "Cr 3d": 18, "Cu 3d": 13, "the rest": 3}, "states_at_the_fermi_level_per_eV_per_atom_of_its_element": {"Cu 3d": 0.44, "Cr 3d": 0.22, "Se 4p": 0.41}}, "structure": {"cell": {"a": 7.402, "c": 36.234}, "sites": [["Cu", "3a", 0, 0, 0], ["Cu", "3a", 0, 0, 0.1248], ["Cu", "3a", 0, 0, 0.5003], ["Mg", "3a", 0, 0, 0.6257], ["Cr", "3a", 0, 0, 0.3132], ["Cr", "3a", 0, 0, 0.8121], ["Cr", "9b", 0.1652, 0.8348, 0.3973], ["Cr", "9b", 0.1658, 0.8342, 0.8942], ["Se", "3a", 0, 0, 0.1901], ["Se", "3a", 0, 0, 0.4346], ["Se", "3a", 0, 0, 0.6949], ["Se", "3a", 0, 0, 0.9332], ["Se", "9b", 0.1506, 0.8494, 0.2681], ["Se", "9b", 0.1577, 0.8423, 0.7701], ["Se", "9b", 0.1768, 0.8232, 0.0227], ["Se", "9b", 0.1763, 0.8237, 0.5213]], "relaxed_in": "r²SCAN", "starting_structure": "a guess, made by putting other elements into another crystal's structure, and relaxing or resizing it with learned potentials"}, "ground_state": {"method": "r²SCAN", "program": "our DFT code", "energy_above_hull_meV_per_atom": 9, "magnetic_order": "ferromagnetic"}, "notes_on_the_results": {"notes": ["Within 1.5 eV of the Fermi level the density of states, per eV and atom and averaged over about 0.1 eV, is highest (1.88) at −1.30 eV. It stays above half of that from −2.63 to −0.83 eV, which reaches beyond those 1.5 eV. Unaveraged, it is under 0.002, as in a gap or a very light band, from about +0.53 to +1.13 eV.", "The remaining notes are on the crystal's structure and ground state.", "The ground state's Fermi level lies about 0.5 eV below a gap of about 0.6 eV, with 3 holes between them for every 28 atoms."]}, "run_times": {"this_property": ["Our DFT code, r²SCAN single point with density of states (28 atoms, 6×6×6 k-mesh, 11×11×11 k-mesh for the density of states, spin-polarised): 23 min on 16 vCPUs (Intel Xeon)."]}}